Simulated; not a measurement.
{"formula": "Zr10GaSb6", "space_group": "P-31m", "property": "Bader charges", "method": {"name": "r²SCAN, with Bader's analysis of the density", "program": "our DFT code", "known_error": "In our tests on over 100 crystals, our DFT code's and VASP's mean charges of an element differed by 0.01 e in the median, and by about 0.3 e at most, in perchlorates, where our DFT code's match a calculation with all the electrons."}, "notes": ["Sites are numbered by element in the order of the structure's list, and are given only where an element's atoms differ by 0.05 e or more.", "A Bader charge is not an oxidation state: in a salt it's usually smaller, and in an alloy it also counts how the atoms share the space.", "Our own script averages the atoms' charges, and gives any maximum of the density on a bond between two like atoms of a non-metal or metalloid to those atoms.", "Electrons between the atoms, as in an electride, count as an atom's unless the density has a maximum there.", "The values leave out spin–orbit coupling."], "structure": {"cell": {"a": 8.557, "c": 5.851}, "sites": [["Zr", "2c", "1/3", "2/3", 0], ["Zr", "2d", "1/3", "2/3", 0.5], ["Zr", "6k", 0.2596, 0, 0.2628], ["Ga", "1a", 0, 0, 0], ["Sb", "6k", 0.387, 0, 0.7527]], "relaxed_in": "r²SCAN", "starting_structure": "a guess, made by putting other elements into another crystal's structure, and relaxing or resizing it with learned potentials"}, "values": {"mean_charges_e": {"Zr": 1.13, "Ga": -1.46, "Sb": -1.64}, "charges_of_unlike_sites_e": {"Zr1": 1.0, "Zr2": 0.97, "Zr3": 1.23}, "mean_basin_volumes_Å3": {"Zr": 17.0, "Ga": 23.2, "Sb": 29.6}}, "ground_state": {"method": "r²SCAN", "program": "our DFT code", "energy_above_hull_meV_per_atom": 1, "magnetic_order": "none"}, "run_times": {"this_property": ["Our DFT code, r²SCAN single point with Bader charges (17 atoms, 324 k-points): 22 s on 16 vCPUs (AMD EPYC)."]}}